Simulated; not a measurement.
{"material": "P2₁/m ZrTe₃(001) on Pnma Sb₂Se₃(100)", "family": "metals on semiconductors and insulators", "design": {"substrate": "Sb2Se3", "film": "ZrTe3", "fit": 1}, "method": "One abrupt interface between two stoichiometric slabs in vacuum, at 0 K, with the film strained to the substrate. Indices are on the axes of each space group's standard setting. Each crystal was relaxed beforehand in r²SCAN+rVV10 in VASP. The learned potential PET-MAD ranked its faces and endings, and with D3 chose the arrangement, and but for magnetic metals and some other magnets set the film's thinning and inner displacements and each slab's far face, which DFT holds as they are. r²SCAN+rVV10 in our DFT code (PAW, 480 eV, dipole correction) relaxed up to 6 Å on each side of the interface, and the same atoms of each slab alone, for up to three pairs of endings. The values are those of the pair with the highest work of separation less the cost of its two cuts, which is the potential's less what the bare slabs gain in DFT. Band edges are those of the unstrained bulk crystals in HSE06, plus any spin–orbit shift from r²SCAN in VASP, lined up by the atoms' potentials in each slab's middle, and followed to the interface along any field there.", "check_against_measurements": {"summary": "The barriers were compared with published measurements on 249 pairs, whatever face was measured and with a pair's two barriers related by its measured gap, and were 0.45 eV off for electrons and 0.53 for holes (root mean square), with the largest misses on wide gaps. Their differences between two substrates under one metal beat predicting none, though for electrons only narrowly without the gaps of over 5 eV, but those between two metals on one substrate didn't: they were 0.44 eV off against 0.38, though 70% of those measured at 0.2 eV or more had the right sign. The works were compared with those of 62 pairs, mostly from liquid drops on ceramics or glass and then raised by 28% (the median by which the solid metals' calculated surface energies exceed their liquids' measured surface tensions), and were 0.76 J/m² too high on average, most of all on nitrides, SiC and diamond, and their differences were worse than predicting none (1.04 against 0.54 J/m²). The dipole is unchecked. Where two metals' barriers were calculated to differ by 0.65 eV or more, the measured difference was typically a third of that, so a ranking of metals is the calculation's, and may not hold in real contacts. The 25 electron barriers that were calculated at 0.6 eV or less, with 1.5 eV or more for holes, were 0.5 eV too low on average. About a fifth of the library was added after this comparison: most of its magnets, ordered alloys and semimetals, every crystal of over 24 atoms, and those with Pr, Nd or a noble gas. Eleven electron barriers with those metals, seven of them Cr's, were then 0.77 eV off, or 0.43 without Cr on BN, which was 2.2 eV too low. Three more were stopped unfinished.", "properties": {"electron barrier": {"bar": "missed, with an error in a change of substrate of 0.63 eV, against a bar of 0.40 and 1.31 for predicting no change", "least_change_taken_as_resolved": "0.65 eV"}, "hole barrier": {"bar": "missed, with an error in a change of substrate of 0.80 eV, against a bar of 0.40 and 1.71 for predicting no change", "least_change_taken_as_resolved": "0.8 eV"}}, "failed": {"a barrier's change between two metals on one substrate": "an error of 0.44 eV, against a bar of 0.40 and 0.38 for predicting no change", "work of separation": "an error in a change of 1.04 J/m², against a bar of 0.45 and 0.54 for predicting no change"}}, "known_limit": "Against measurements of liquid metals on crystals with a gap, this method's works of separation did worse than predicting no change. They are those of ideal, clean faces, and can be many times the measured ones, above all on diamond, SiC and nitrides.", "warnings": ["Nothing tests how far the two crystals would react in time, or whether this interface could be grown. Other faces, endings or oxygen contents can give very different values."], "substrate": {"formula": "Sb2Se3", "space_group": "Pnma", "lattice_lengths_A": [11.993, 3.991, 11.636], "face": "(100)", "cells_in_the_ending": 1, "outer_planes_before_relaxing": "Se, SbSe at 0.9 Å, SbSe at 2.0 Å, SbSe at 3.0 Å", "on_the_relaxed_bare_face": "each element's outermost atom lies at a depth of 0.0 Å for Se and 0.9 Å for Sb", "hse06_gap_eV": 1.34, "r2scan_rvv10_gap_without_spin_orbit_coupling_eV": 1.12, "spin_orbit_coupling_included": true, "bare_ionisation_energy_eV": 5.47, "bare_electron_affinity_eV": 4.13}, "film": {"formula": "ZrTe3", "space_group": "P2_1/m", "lattice_lengths_A": [5.916, 3.972, 10.22], "face": "(001)", "cells_in_the_ending": 1, "outer_planes_before_relaxing": "Te₂, Zr at 1.7 Å, Te at 2.9 Å", "on_the_relaxed_bare_face": "each element's outermost atom lies at a depth of 0.0 Å for Te and 1.8 Å for Zr", "note": "The lattice lengths are the unstrained crystal's, and the bare levels the strained film's.", "bare_work_function_eV": 4.99}, "fit": "2 cells of ZrTe₃(001) on 1 of Sb₂Se₃(100), with [010] along [010], in 46.4 Å² and 72 atoms; the film is strained by +0.5% and −1.7% in the plane and +0.3% along its normal", "values": {"electron_barrier_eV": 0.88, "hole_barrier_eV": 0.46, "work_of_separation_J_per_m2": 0.27, "shortest_distance_across_A": 3.73, "interface_dipole_eV": -0.02}, "standard_errors": {}, "definitions": {"electron_barrier_eV": "The substrate's conduction edge less the Fermi level.", "hole_barrier_eV": "The Fermi level less the substrate's valence edge.", "work_of_separation_J_per_m2": "The energy to part the interface into two relaxed slabs, with the film still strained.", "shortest_distance_across_A": "The shortest distance between an atom of the substrate and one of the film.", "interface_dipole_eV": "How far joining raises the film's levels against the substrate's, from where a common vacuum level puts them."}, "search": ["the learned potential PET-MAD, with D3's dispersion, relaxed 32 placings, and has a work of separation of 0.26 J/m² for this one", "Sb₂Se₃ ends, before relaxing and in one cell of its face, in Se, SbSe at 0.9 Å, SbSe at 2.0 Å, SbSe at 3.0 Å", "ZrTe₃ ends, before relaxing and in one cell of its face, in Te₂, Zr at 1.7 Å, Te at 2.9 Å"], "other_endings": [], "bonding": "shortest distance across 3.73 Å (Te–Sb, the film's atom first); contacts within 1.17 times their covalent radii and 0.7 Å of both atoms' shortest: none", "structure": {"cell_A": [[3.991, 0.0, 0.0], [0.0, 11.636, 0.0], [0.0, 0.0, 56.0]], "symbols": "Se Sb Se Se Sb Sb Se Se Sb Se Se Sb Se Se Sb Sb Se Se Sb Se Se Sb Se Se Sb Sb Se Se Sb Se Se Sb Se Se Sb Sb Se Se Sb Se Te Te Zr Te Te Zr Te Te Te Te Zr Te Te Zr Te Te Te Te Zr Te Te Zr Te Te Te Te Zr Te Te Zr Te Te", "substrate_atoms": 40, "positions_from_the_learned_potential_A": [[0.99, 2.22, 6.56], [2.99, 0.53, 7.44], [2.99, 5.28, 7.38], [1.0, 10.08, 8.56], [0.99, 4.04, 8.63], [2.99, 7.88, 9.54], [2.99, 1.49, 9.82], [0.99, 6.42, 10.65], [0.99, 11.21, 10.89], [2.99, 9.39, 11.71], [1.0, 3.57, 12.67], [2.99, 5.38, 13.45], [2.99, 0.63, 13.66], [1.0, 7.3, 14.55], [1.0, 2.0, 14.83], [2.99, 9.64, 15.55], [2.99, 4.33, 15.83], [1.0, 11.0, 16.72], [1.0, 6.26, 16.93], [2.99, 8.07, 17.71], [1.0, 2.25, 18.67], [2.99, 0.44, 19.44], [2.99, 5.18, 19.66], [1.0, 10.15, 20.55], [1.0, 3.82, 20.83], [2.99, 7.81, 21.55], [2.99, 1.49, 21.83], [1.0, 6.45, 22.72], [1.0, 11.2, 22.93], [2.99, 9.39, 23.71], [1.03, 3.58, 24.64], [3.03, 5.41, 25.48], [3.02, 0.61, 25.68], [1.03, 7.29, 26.53], [1.02, 2.07, 26.81], [3.02, 9.83, 27.61], [3.02, 4.26, 27.82], [1.03, 11.07, 28.87], [1.02, 6.31, 28.94], [3.02, 8.04, 29.71], [3.03, 4.76, 49.44], [3.04, 1.96, 49.42], [1.04, 3.37, 47.76], [1.04, 0.46, 46.58], [3.03, 3.37, 45.54], [3.03, 0.45, 44.38], [1.04, 1.87, 42.72], [1.03, 4.91, 42.64], [3.03, 3.39, 39.33], [3.04, 0.6, 39.27], [1.04, 2.02, 37.6], [1.04, 4.92, 36.42], [3.03, 2.03, 35.4], [3.03, 4.91, 34.21], [1.04, 0.53, 32.59], [1.04, 3.52, 32.5], [3.03, 10.58, 49.44], [3.04, 7.78, 49.42], [1.04, 9.19, 47.76], [1.04, 6.27, 46.58], [3.03, 9.19, 45.54], [3.03, 6.27, 44.38], [1.04, 7.68, 42.72], [1.03, 10.73, 42.64], [3.03, 9.21, 39.33], [3.04, 6.42, 39.27], [1.04, 7.83, 37.6], [1.03, 10.74, 36.46], [3.03, 7.83, 35.4], [3.03, 10.76, 34.25], [1.04, 6.35, 32.57], [1.04, 9.35, 32.6]], "relaxed_positions_A": [[0.99, 2.22, 6.56], [2.99, 0.53, 7.44], [2.99, 5.28, 7.38], [1.0, 10.08, 8.56], [0.99, 4.04, 8.63], [2.99, 7.88, 9.54], [2.99, 1.49, 9.82], [0.99, 6.42, 10.65], [0.99, 11.21, 10.89], [2.99, 9.39, 11.71], [1.0, 3.57, 12.67], [2.99, 5.38, 13.45], [2.99, 0.63, 13.66], [1.0, 7.3, 14.55], [1.0, 2.0, 14.83], [2.99, 9.64, 15.55], [2.99, 4.33, 15.83], [1.0, 11.0, 16.72], [1.0, 6.26, 16.93], [2.99, 8.07, 17.71], [1.0, 2.25, 18.67], [2.99, 0.44, 19.44], [2.99, 5.18, 19.66], [1.0, 10.15, 20.55], [1.0, 3.82, 20.83], [2.99, 7.81, 21.55], [2.99, 1.49, 21.83], [1.0, 6.45, 22.72], [1.0, 11.2, 22.93], [2.99, 9.39, 23.71], [1.02, 3.53, 24.62], [3.02, 5.37, 25.42], [3.02, 0.6, 25.68], [1.02, 7.27, 26.48], [1.02, 2.04, 26.8], [3.02, 9.81, 27.58], [3.02, 4.27, 27.77], [1.02, 11.05, 28.84], [1.02, 6.3, 28.87], [3.02, 8.03, 29.67], [3.03, 4.8, 49.47], [3.03, 1.99, 49.45], [1.04, 3.4, 47.79], [1.03, 0.49, 46.61], [3.03, 3.41, 45.58], [3.03, 0.49, 44.41], [1.04, 1.9, 42.75], [1.03, 4.95, 42.67], [3.03, 3.43, 39.36], [3.03, 0.64, 39.3], [1.03, 2.05, 37.64], [1.03, 4.96, 36.46], [3.03, 2.06, 35.44], [3.03, 4.95, 34.28], [1.03, 0.55, 32.57], [1.03, 3.6, 32.47], [3.03, 10.61, 49.47], [3.03, 7.81, 49.45], [1.04, 9.22, 47.79], [1.03, 6.31, 46.61], [3.03, 9.23, 45.58], [3.03, 6.31, 44.41], [1.04, 7.72, 42.75], [1.03, 10.77, 42.67], [3.03, 9.24, 39.36], [3.03, 6.46, 39.3], [1.03, 7.87, 37.64], [1.03, 10.78, 36.48], [3.03, 7.87, 35.44], [3.03, 10.8, 34.3], [1.03, 6.37, 32.61], [1.03, 9.42, 32.58]], "largest_force_eV_per_A": 0.047}, "run_times": ["structure search with the learned potential PET-MAD and D3 (72 atoms): 167 s on 16 vCPUs (AMD EPYC).", "r²SCAN+rVV10 potentials and edges of a bulk crystal in our DFT code (20 atoms): 27 s on 16 vCPUs (AMD EPYC).", "HSE06 band edges of a bulk crystal in our DFT code (20 atoms): 43 s on 16 vCPUs (AMD EPYC).", "r²SCAN+rVV10 relaxation of a slab in our DFT code, 3 runs (32 to 72 atoms): 51 to 309 s each on 16 vCPUs (AMD EPYC, Intel Xeon).", "r²SCAN+rVV10 single point of a slab in our DFT code, 3 runs (32 to 72 atoms): 63 to 374 s each on 16 vCPUs (Intel Xeon)."]}